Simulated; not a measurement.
{"material": "P6₃/mmc Hf(0001) on R-3c Ga₂O₃(0001)", "family": "metals on semiconductors and insulators", "design": {"substrate": "Ga2O3 R-3c", "film": "Hf", "fit": 1}, "method": "One abrupt interface between two stoichiometric slabs in vacuum, at 0 K, with the film strained to the substrate. Indices are on the axes of each space group's standard setting. Each crystal was relaxed beforehand in r²SCAN+rVV10 in VASP. The learned potential PET-MAD ranked its faces and endings, and with D3 chose the arrangement, and but for magnetic metals and some other magnets set the film's thinning and inner displacements and each slab's far face, which DFT holds as they are. r²SCAN+rVV10 in our DFT code (PAW, 480 eV, dipole correction) relaxed up to 6 Å on each side of the interface, and the same atoms of each slab alone, for up to three pairs of endings. The values are those of the pair with the highest work of separation less the cost of its two cuts, which is the potential's less what the bare slabs gain in DFT. Band edges are those of the unstrained bulk crystals in HSE06, plus any spin–orbit shift from r²SCAN in VASP, lined up by the atoms' potentials in each slab's middle, and followed to the interface along any field there.", "check_against_measurements": {"summary": "The barriers were compared with published measurements on 249 pairs, whatever face was measured and with a pair's two barriers related by its measured gap, and were 0.45 eV off for electrons and 0.53 for holes (root mean square), with the largest misses on wide gaps. Their differences between two substrates under one metal beat predicting none, though for electrons only narrowly without the gaps of over 5 eV, but those between two metals on one substrate didn't: they were 0.44 eV off against 0.38, though 70% of those measured at 0.2 eV or more had the right sign. The works were compared with those of 62 pairs, mostly from liquid drops on ceramics or glass and then raised by 28% (the median by which the solid metals' calculated surface energies exceed their liquids' measured surface tensions), and were 0.76 J/m² too high on average, most of all on nitrides, SiC and diamond, and their differences were worse than predicting none (1.04 against 0.54 J/m²). The dipole is unchecked. Where two metals' barriers were calculated to differ by 0.65 eV or more, the measured difference was typically a third of that, so a ranking of metals is the calculation's, and may not hold in real contacts. The 25 electron barriers that were calculated at 0.6 eV or less, with 1.5 eV or more for holes, were 0.5 eV too low on average. About a fifth of the library was added after this comparison: most of its magnets, ordered alloys and semimetals, every crystal of over 24 atoms, and those with Pr, Nd or a noble gas. Eleven electron barriers with those metals, seven of them Cr's, were then 0.77 eV off, or 0.43 without Cr on BN, which was 2.2 eV too low. Three more were stopped unfinished.", "properties": {"electron barrier": {"bar": "missed, with an error in a change of substrate of 0.63 eV, against a bar of 0.40 and 1.31 for predicting no change", "least_change_taken_as_resolved": "0.65 eV"}, "hole barrier": {"bar": "missed, with an error in a change of substrate of 0.80 eV, against a bar of 0.40 and 1.71 for predicting no change", "least_change_taken_as_resolved": "0.8 eV"}}, "failed": {"a barrier's change between two metals on one substrate": "an error of 0.44 eV, against a bar of 0.40 and 0.38 for predicting no change", "work of separation": "an error in a change of 1.04 J/m², against a bar of 0.45 and 0.54 for predicting no change"}}, "known_limit": "Against measurements of liquid metals on crystals with a gap, this method's works of separation did worse than predicting no change. They are those of ideal, clean faces, and can be many times the measured ones, above all on diamond, SiC and nitrides. Our DFT code often warns that a k-mesh, which is shifted off Γ, lacks the crystal's symmetry. For 107 bulk crystals with that warning, the HSE06 gaps were within 0.1 eV of VASP's. Its effect on the slabs is untested.", "warnings": ["Nothing tests how far the two crystals would react in time, or whether this interface could be grown. Other faces, endings or oxygen contents can give very different values."], "caution": "Some of these results are doubtful; see the notes after them.", "substrate": {"formula": "Ga2O3", "space_group": "R-3c", "lattice_lengths_A": [4.985, 4.985, 13.421], "face": "(0001)", "cells_in_the_ending": 1, "outer_planes_before_relaxing": "Ga, O₃ at 0.8 Å, Ga at 1.6 Å, Ga at 2.2 Å", "on_the_relaxed_bare_face": "each element's outermost atom lies at a depth of 0.0 Å for Ga and 0.1 Å for O", "hse06_gap_eV": 4.63, "r2scan_rvv10_gap_without_spin_orbit_coupling_eV": 3.53, "spin_orbit_coupling_included": true, "bare_ionisation_energy_eV": 7.95, "bare_electron_affinity_eV": 3.31}, "film": {"formula": "Hf", "space_group": "P6_3/mmc", "lattice_lengths_A": [3.183, 3.183, 5.022], "face": "(0001)", "cells_in_the_ending": 1, "outer_planes_before_relaxing": "Hf, Hf at 2.5 Å", "note": "The lattice lengths are the unstrained crystal's, and the bare levels the strained film's.", "bare_work_function_eV": 4.51}, "fit": "7 cells of Hf(0001) on 3 of Ga₂O₃(0001), with [1-540] along [10-10], in 64.6 Å² and 155 atoms; the film is strained by +2.5% and +2.5% in the plane and −0.9% along its normal", "values": {"electron_barrier_eV": 0.21, "hole_barrier_eV": 4.42, "work_of_separation_J_per_m2": 3.2, "shortest_distance_across_A": 2.01, "interface_dipole_eV": 0.99}, "standard_errors": {"electron_barrier_eV": 0.2, "hole_barrier_eV": 0.2, "interface_dipole_eV": 0.2}, "definitions": {"electron_barrier_eV": "The substrate's conduction edge less the Fermi level.", "hole_barrier_eV": "The Fermi level less the substrate's valence edge.", "work_of_separation_J_per_m2": "The energy to part the interface into two relaxed slabs, with the film still strained.", "shortest_distance_across_A": "The shortest distance between an atom of the substrate and one of the film.", "interface_dipole_eV": "How far joining raises the film's levels against the substrate's, from where a common vacuum level puts them.", "standard_errors": "Rough allowances for tied endings, a field in a slab, charge in r²SCAN's bands or a semimetal's gap on the k-mesh. They aren't statistical, and leave out the method's own error."}, "search": ["the learned potential PET-MAD, with D3's dispersion, relaxed 32 placings, and has a work of separation of 2.78 J/m² for this one", "Ga₂O₃ ends, before relaxing and in one cell of its face, in Ga, O₃ at 0.8 Å, Ga at 1.6 Å, Ga at 2.2 Å", "Hf ends, before relaxing and in one cell of its face, in Hf, Hf at 2.5 Å"], "other_endings": [], "bonding": "shortest distance across 2.01 Å (Hf–O, the film's atom first); contacts within 1.17 times their covalent radii and 0.7 Å of both atoms' shortest: Hf–O 15.5 per nm² at 2.01–2.32 Å, Hf–Ga 10.8 per nm² at 2.61–3.32 Å", "structure": {"cell_A": [[0.0, 8.635, 0.0], [-7.478, -4.318, 0.0], [0.0, 0.0, 43.2]], "symbols": "Ga O O O Ga Ga O O O Ga Ga O O O Ga Ga O O O Ga Ga O O O Ga Ga O O O Ga Ga O O O Ga Ga O O O Ga Ga O O O Ga Ga O O O Ga Ga O O O Ga Ga O O O Ga Ga O O O Ga Ga O O O Ga Ga O O O Ga Ga O O O Ga Ga O O O Ga Ga O O O Ga Ga O O O Ga Ga O O O Ga Ga O O O Ga Ga O O O Ga Ga O O O Ga Ga O O O Ga Hf Hf Hf Hf Hf Hf Hf Hf Hf Hf Hf Hf Hf Hf Hf Hf Hf Hf Hf Hf Hf Hf Hf Hf Hf Hf Hf Hf Hf Hf Hf Hf Hf Hf Hf", "substrate_atoms": 120, "positions_from_the_learned_potential_A": [[-4.99, 2.88, 7.5], [-3.22, 2.94, 7.63], [-5.92, 4.38, 7.64], [-0.83, 1.32, 7.64], [-2.49, 1.44, 8.52], [-2.49, 4.32, 8.88], [-1.73, 2.78, 9.87], [-4.03, 1.43, 9.88], [-1.72, 0.11, 9.87], [-4.99, 2.88, 10.73], [-2.49, 1.44, 11.29], [-5.74, 1.57, 12.12], [-3.47, 2.88, 12.12], [-5.74, 4.19, 12.12], [-2.49, 4.32, 12.95], [-4.99, 2.88, 13.54], [-4.23, 1.31, 14.36], [-4.01, 4.32, 14.36], [-1.74, 3.01, 14.36], [-2.49, 1.44, 15.19], [-2.49, 4.32, 15.77], [-3.25, 0.13, 16.6], [-0.98, 1.44, 16.6], [-3.25, 2.75, 16.6], [-4.99, 2.88, 17.42], [-2.49, 1.44, 18.01], [-4.22, 4.2, 18.88], [-6.48, 2.85, 18.85], [-4.2, 1.56, 18.88], [-2.47, 4.34, 19.61], [-4.93, 2.85, 20.24], [-3.26, 3.0, 21.18], [-5.98, 4.26, 21.05], [-0.79, 1.38, 21.25], [-2.5, 1.48, 22.19], [-2.48, 4.42, 22.39], [-1.9, 2.95, 23.5], [-4.1, 1.36, 23.46], [-1.54, 0.19, 23.6], [-4.97, 2.95, 24.04], [-0.0, 2.88, 7.5], [-5.71, -1.38, 7.63], [-0.94, 4.38, 7.64], [-3.32, 5.63, 7.64], [-4.99, 5.76, 8.52], [-4.99, 0.0, 8.88], [-4.22, -1.54, 9.87], [-6.53, -2.88, 9.88], [-4.21, 4.42, 9.87], [-0.0, 2.88, 10.73], [-4.99, -2.88, 11.29], [-0.76, 1.57, 12.12], [-5.97, -1.44, 12.12], [-0.76, 4.19, 12.12], [-4.99, -0.0, 12.95], [-0.0, 2.88, 13.54], [-6.72, -3.01, 14.36], [-6.5, -0.0, 14.36], [-4.23, -1.31, 14.36], [-4.99, 5.76, 15.19], [-4.99, -0.0, 15.77], [-5.74, 4.45, 16.6], [-3.47, 5.76, 16.6], [-5.74, -1.57, 16.6], [-0.0, 2.88, 17.42], [-4.99, 5.76, 18.01], [-6.75, -0.14, 18.87], [-1.52, 2.87, 18.88], [-6.72, -2.76, 18.91], [-5.02, 0.01, 19.61], [-0.04, 2.85, 20.27], [-5.71, -1.32, 21.11], [-0.97, 4.35, 21.09], [-3.26, 5.69, 21.09], [-5.03, 5.68, 21.8], [-4.97, -0.02, 22.41], [-4.21, -1.21, 23.93], [-6.4, -2.84, 23.25], [-4.16, 4.63, 23.31], [-0.0, 2.9, 24.04], [-2.49, 7.2, 7.5], [-0.73, 7.26, 7.63], [-3.43, 0.06, 7.64], [-5.82, 1.32, 7.64], [-0.0, 5.76, 8.52], [-0.0, 0.0, 8.88], [-6.71, 2.78, 9.87], [-1.54, 5.75, 9.88], [-6.7, 0.11, 9.87], [-2.49, -1.44, 10.73], [-0.0, 5.76, 11.29], [-3.25, 5.89, 12.12], [-0.98, 7.2, 12.12], [-3.25, -0.13, 12.12], [-0.0, 8.64, 12.95], [-2.49, 7.2, 13.54], [-1.74, 5.63, 14.36], [-1.51, -0.0, 14.36], [-6.72, 3.01, 14.36], [-0.0, 5.76, 15.19], [-0.0, 8.64, 15.77], [-0.76, 4.45, 16.6], [-5.97, 1.44, 16.6], [-0.76, 7.07, 16.6], [-2.49, 7.2, 17.42], [-0.0, 5.76, 18.01], [-1.74, -0.11, 18.89], [-4.01, -1.42, 18.88], [-1.73, 5.91, 18.87], [-7.46, 4.28, 19.62], [-2.5, -1.37, 20.27], [-0.76, 7.35, 21.1], [-3.4, 0.0, 21.27], [-5.72, 1.29, 21.05], [-7.44, 1.48, 21.88], [-0.0, 0.01, 22.46], [-6.71, 2.76, 23.28], [-1.51, 5.79, 23.36], [-6.71, 0.16, 23.26], [-2.37, 7.04, 24.56], [-2.66, 3.18, 35.7], [-0.88, 3.8, 33.32], [-2.66, 3.19, 30.77], [-1.18, 3.95, 28.46], [-2.5, 3.59, 25.65], [-4.8, 0.72, 35.7], [-3.02, 1.33, 33.32], [-4.79, 0.72, 30.77], [-2.98, 1.49, 28.05], [-4.46, 0.36, 25.53], [-1.59, 0.1, 35.7], [-7.29, -3.6, 33.32], [-1.59, 0.1, 30.77], [-7.34, -3.62, 28.45], [-1.1, 0.63, 25.63], [-6.94, -1.75, 35.7], [-5.15, -1.13, 33.32], [-6.93, -1.75, 30.77], [-4.73, -1.05, 28.34], [-6.98, -1.29, 26.61], [-3.73, 6.27, 35.7], [-1.95, 6.89, 33.32], [-3.73, 6.27, 30.77], [-1.79, 6.9, 27.42], [-5.05, -2.86, 25.08], [-0.53, 5.65, 35.7], [-6.22, 1.95, 33.32], [-0.52, 5.65, 30.77], [-6.22, 1.52, 28.3], [-7.46, 1.34, 25.01], [-5.87, 3.8, 35.7], [-4.08, 4.42, 33.32], [-5.86, 3.8, 30.77], [-4.04, 4.56, 28.22], [-6.03, 3.45, 26.43]], "relaxed_positions_A": [[-4.99, 2.88, 7.5], [-3.22, 2.94, 7.63], [-5.92, 4.38, 7.64], [-0.83, 1.32, 7.64], [-2.49, 1.44, 8.52], [-2.49, 4.32, 8.88], [-1.73, 2.78, 9.87], [-4.03, 1.43, 9.88], [-1.72, 0.11, 9.87], [-4.99, 2.88, 10.73], [-2.49, 1.44, 11.29], [-5.74, 1.57, 12.12], [-3.47, 2.88, 12.12], [-5.74, 4.19, 12.12], [-2.49, 4.32, 12.95], [-4.99, 2.88, 13.54], [-4.23, 1.31, 14.36], [-4.01, 4.32, 14.36], [-1.74, 3.01, 14.36], [-2.49, 1.44, 15.19], [-2.49, 4.32, 15.77], [-3.25, 0.13, 16.6], [-0.98, 1.44, 16.6], [-3.25, 2.75, 16.6], [-4.99, 2.88, 17.42], [-2.49, 1.44, 18.01], [-4.21, 4.19, 18.83], [-6.49, 2.86, 18.8], [-4.21, 1.56, 18.84], [-2.47, 4.34, 19.62], [-4.92, 2.85, 20.25], [-3.25, 3.02, 21.14], [-5.99, 4.28, 20.98], [-0.82, 1.37, 21.18], [-2.5, 1.5, 22.22], [-2.49, 4.48, 22.41], [-1.9, 3.0, 23.47], [-4.11, 1.42, 23.43], [-1.47, 0.35, 23.63], [-5.06, 2.96, 24.1], [-0.0, 2.88, 7.5], [-5.71, -1.38, 7.63], [-0.94, 4.38, 7.64], [-3.32, 5.63, 7.64], [-4.99, 5.76, 8.52], [-4.99, 0.0, 8.88], [-4.22, -1.54, 9.87], [-6.53, -2.88, 9.88], [-4.21, 4.42, 9.87], [-0.0, 2.88, 10.73], [-4.99, -2.88, 11.29], [-0.76, 1.57, 12.12], [-5.97, -1.44, 12.12], [-0.76, 4.19, 12.12], [-4.99, 0.0, 12.95], [0.0, 2.88, 13.54], [-6.72, -3.01, 14.36], [-6.5, 0.0, 14.36], [-4.23, -1.31, 14.36], [-4.99, 5.76, 15.19], [-4.99, 0.0, 15.77], [-5.74, 4.45, 16.6], [-3.47, 5.76, 16.6], [-5.74, -1.57, 16.6], [0.0, 2.88, 17.42], [-4.99, 5.76, 18.01], [-6.74, -0.14, 18.82], [-1.52, 2.87, 18.83], [-6.73, -2.76, 18.86], [-5.02, 0.01, 19.63], [-0.04, 2.86, 20.27], [-5.71, -1.31, 21.05], [-0.99, 4.34, 21.01], [-3.27, 5.7, 21.01], [-5.04, 5.69, 21.73], [-4.98, 0.0, 22.44], [-4.35, -1.11, 23.91], [-6.41, -2.82, 23.15], [-4.21, 4.66, 23.21], [0.03, 2.91, 24.05], [-2.49, 7.2, 7.5], [-0.73, 7.26, 7.63], [-3.43, 0.06, 7.64], [-5.82, 1.32, 7.64], [-0.0, 5.76, 8.52], [-0.0, 0.0, 8.88], [-6.71, 2.78, 9.87], [-1.54, 5.75, 9.88], [-6.7, 0.11, 9.87], [-2.49, -1.44, 10.73], [-0.0, 5.76, 11.29], [-3.25, 5.89, 12.12], [-0.98, 7.2, 12.12], [-3.25, -0.13, 12.12], [0.0, 8.64, 12.95], [-2.49, 7.2, 13.54], [-1.74, 5.63, 14.36], [-1.51, 0.0, 14.36], [-6.72, 3.01, 14.36], [0.0, 5.76, 15.19], [0.0, 8.64, 15.77], [-0.76, 4.45, 16.6], [-5.97, 1.44, 16.6], [-0.76, 7.07, 16.6], [-2.49, 7.2, 17.42], [0.0, 5.76, 18.01], [-1.74, -0.11, 18.84], [-4.01, -1.41, 18.84], [-1.74, 5.91, 18.81], [-7.47, 4.28, 19.62], [-2.51, -1.35, 20.28], [-0.77, 7.37, 21.04], [-3.42, 0.03, 21.24], [-5.74, 1.3, 21.01], [-7.48, 1.46, 21.86], [-0.03, 0.02, 22.44], [-6.73, 2.77, 23.19], [-1.45, 5.78, 23.24], [-6.73, 0.18, 23.2], [-2.66, 5.91, 26.39], [-2.33, 3.21, 35.79], [-0.55, 3.83, 33.41], [-2.33, 3.21, 30.86], [-0.92, 4.06, 28.53], [-2.41, 3.29, 25.58], [-4.47, 0.75, 35.79], [-2.68, 1.36, 33.41], [-4.46, 0.75, 30.86], [-2.65, 1.46, 28.16], [-4.31, 0.31, 25.46], [-1.26, 0.13, 35.79], [-6.96, -3.57, 33.41], [-1.26, 0.13, 30.86], [-7.03, -3.41, 28.55], [-0.99, 0.41, 25.6], [-6.6, -1.72, 35.79], [-4.82, -1.1, 33.41], [-6.6, -1.72, 30.86], [-4.47, -1.17, 28.33], [-6.87, -1.18, 26.59], [-3.4, 6.3, 35.79], [-1.62, 6.91, 33.41], [-3.4, 6.3, 30.86], [-1.23, 7.19, 28.26], [-5.0, -2.81, 24.87], [-0.19, 5.68, 35.79], [-5.89, 1.98, 33.41], [-0.19, 5.68, 30.86], [-5.82, 1.5, 28.45], [-7.69, 1.49, 24.83], [-5.54, 3.83, 35.79], [-3.75, 4.45, 33.41], [-5.53, 3.83, 30.86], [-3.82, 4.37, 28.45], [-5.9, 3.43, 26.56]], "largest_force_eV_per_A": 0.065}, "notes_on_the_results": {"warnings": ["The Fermi level has reached r²SCAN's own conduction band, whose carriers hold it back, so the barriers are less sure. The edges are read just behind the relaxed atoms.", "The joined cell has rearranged, moving an atom of Ga in Ga₂O₃ by 2.6 Å and an atom of Hf in Hf by 2.0 Å, and another search could end elsewhere.", "The crystals have begun to react or mix, and the values include that. These atoms have lost at least half of their shortest bonds to their own crystal, and are bonded to the other: 1 O of Ga₂O₃ (from Ga to Hf) and 1 Ga of Ga₂O₃ (from O to Hf)."]}, "run_times": ["structure search with the learned potential PET-MAD and D3 (155 atoms): 610 s on 16 vCPUs (AMD EPYC).", "r²SCAN+rVV10 potentials and edges of a bulk crystal in our DFT code (10 atoms): 5 s on 16 vCPUs (AMD EPYC).", "HSE06 band edges of a bulk crystal in our DFT code (10 atoms): 7 s on 16 vCPUs (AMD EPYC).", "r²SCAN+rVV10 relaxation of a slab in our DFT code, 3 runs (35 to 155 atoms): 53 to 585 s each on 16 vCPUs (AMD EPYC, Intel Xeon).", "r²SCAN+rVV10 single point of a slab in our DFT code, 3 runs (35 to 155 atoms): 52 to 352 s each on 16 vCPUs (AMD EPYC)."]}